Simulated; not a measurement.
{"formula": "RhTi6S12", "space_group": "C2/m", "property": "plasma frequency and Fermi velocity", "method": {"name": "r²SCAN", "program": "The DFT code and BoltzTraP2 26.3.1", "known_error": "In our tests on 28 metals, its plasma frequencies missed the measured ones by 13% in the median and were mostly too high, most of all in the magnets Fe and FeSn, at 1.7 and 2.6 times the measured."}, "notes": ["BoltzTraP2 interpolated the bands from 446 irreducible k-points. The sums over the Fermi surface are at 300 K, without spin–orbit coupling. The plasma frequency is Drude's, unscreened. All electrons are taken to have one mean free path λ, which isn't calculated. Correlations that make electrons heavier are left out."], "structure": {"cell": {"a": 12.867, "b": 10.227, "c": 5.914, "beta": 117.04}, "sites": [["Rh", "2a", 0, 0, 0], ["Ti", "4i", 0.2595, 0, 0.2605], ["Ti", "8j", 0.2498, 0.1666, 0.7454], ["S", "4i", 0.1248, 0, 0.4546], ["S", "4i", 0.3733, 0, 0.0337], ["S", "8j", 0.1245, 0.3316, 0.4573], ["S", "8j", 0.1275, 0.1652, 0.9639]], "relaxed_in": "r²SCAN", "starting_structure": "a guess, made by putting other elements into another crystal's structure, and relaxing or resizing it with learned potentials"}, "values": {"plasma_frequency_eV": 1.76, "rms_fermi_velocity_1e5_m_per_s": 2.77, "resistivity_times_mean_free_path_1e-16_ohm_m2": 47.5, "lowest_plasma_frequency_eV": 1.42, "highest_plasma_frequency_eV": 1.93, "resistivity_times_mean_free_path_along_best_axis_1e-16_ohm_m2": 41.0, "resistivity_times_mean_free_path_along_worst_axis_1e-16_ohm_m2": 66.5}, "ground_state": {"method": "r²SCAN", "program": "dft", "energy_above_hull_meV_per_atom": 1, "magnetic_order": "none"}, "notes_on_the_results": {"notes": ["The plasma frequency is 1.93 eV along b, 1.88 at 16° from a and 1.42 at 16° from the normal to the ab plane, with a root mean square of 1.76. On their own k-mesh, these sums have 0.28 states per eV and atom at the Fermi level.", "The resistivity times λ is 41.0 × 10⁻¹⁶ Ω m² along b, 42.2 at 11° from a and 66.5 at 11° from the normal to the ab plane, with a harmonic mean of 47.5."]}, "run_times": {"this_property": ["r²SCAN single point with band energies, 5 runs (19 atoms, 147 k-points): from 17 s (bands at 78 k-points) to 51 s (bands at 320 k-points) on 16 vCPUs (AMD EPYC), summing to 3.0 min.", "BoltzTraP2, band interpolation and Boltzmann transport, 3 runs (19 atoms): from 2 s (5 bands, 167 irreducible k-points) to 3 s (6 bands, 446 irreducible k-points) on 4 vCPUs (AMD EPYC), summing to 8 s.", "Together these used 48 vCPU-minutes."]}}